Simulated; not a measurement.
{"series": "The size of an interstitial Au in crystals with a gap, at the charge 0", "what_changes": "the host", "about": "These values are gathered from the members' own records, and the series may have further members that aren't given here. A pair of members is compared in the methods that have both. The methods disagree on it if two put it in opposite orders, each by more than any stated margin, and it's otherwise too close to tell if one is within that margin. Signs are counted likewise. A percentage is null where the mean size is within the margin. Agreement between methods doesn't show that they're right.", "quantities": [{"quantity": "the relaxation volume, in Å³", "methods_and_checks": ["Plane-wave PAW DFT, from supercells' stresses, with each method on its own lattice. Against measurements, and as a share of their mean size, HSE06 missed the volumes of 12 dopants in Si, Ge, GaAs and diamond by 20% on average, the pressure shifts of 16 levels in Si, Ge, GaAs and InP by 19%, and the traceless dipoles of 6 defects in Si and diamond by 26%, with every clear sign right. Most of those levels' shifts are largely the band's own. No other host was checked, and so no oxide or nitride."], "members": [{"member": "wurtzite GaN", "HSE06": 24.3, "DD-r²SCAN": 23.9, "r²SCAN": 25.2}, {"member": "β-Si3N4", "HSE06": 5.2, "DD-r²SCAN": 5.4, "r²SCAN": 5.5}], "agreement": {"margin": 0.7, "all methods": {"on_each_member's_sign": {"agree": 2, "disagree": 0}, "on_each_pair's_order": {"agree": 1, "disagree": 0}}, "DD-r²SCAN against HSE06": {"on_each_member's_sign": {"agree": 2, "disagree": 0}, "on_each_pair's_order": {"agree": 1, "disagree": 0}, "mean_difference": -0.1, "mean_absolute_difference_as_percent_of_the_mean_size": 2.0, "mean_absolute_difference_in_changes_between_members_as_percent_of_their_mean_size": 3.1}, "r²SCAN against HSE06": {"on_each_member's_sign": {"agree": 2, "disagree": 0}, "on_each_pair's_order": {"agree": 1, "disagree": 0}, "mean_difference": 0.6, "mean_absolute_difference_as_percent_of_the_mean_size": 4.1, "mean_absolute_difference_in_changes_between_members_as_percent_of_their_mean_size": 3.1}}}]}